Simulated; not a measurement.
{"material": "P6₃/mmc Ti₂AlN(0001) on P3₁21 GeO₂(10-11)", "family": "metals on semiconductors and insulators", "design": {"substrate": "GeO2 P3_121", "film": "Ti2AlN", "fit": 1}, "method": "One abrupt interface between two stoichiometric slabs in vacuum, at 0 K, with the film strained to the substrate. Indices are on the axes of each space group's standard setting. Each crystal was relaxed beforehand in r²SCAN+rVV10 in VASP. The learned potential PET-MAD ranked its faces and endings, and with D3 chose the arrangement, and but for magnetic metals and some other magnets set the film's thinning and inner displacements and each slab's far face, which DFT holds as they are. r²SCAN+rVV10 in our DFT code (PAW, 480 eV, dipole correction) relaxed up to 6 Å on each side of the interface, and the same atoms of each slab alone, for up to three pairs of endings. The values are those of the pair with the highest work of separation less the cost of its two cuts, which is the potential's less what the bare slabs gain in DFT. Band edges are those of the unstrained bulk crystals in HSE06, plus any spin–orbit shift from r²SCAN in VASP, lined up by the atoms' potentials in each slab's middle, and followed to the interface along any field there.", "check_against_measurements": {"summary": "The barriers were compared with published measurements on 249 pairs, whatever face was measured and with a pair's two barriers related by its measured gap, and were 0.45 eV off for electrons and 0.53 for holes (root mean square), with the largest misses on wide gaps. Their differences between two substrates under one metal beat predicting none, though for electrons only narrowly without the gaps of over 5 eV, but those between two metals on one substrate didn't: they were 0.44 eV off against 0.38, though 70% of those measured at 0.2 eV or more had the right sign. The works were compared with those of 62 pairs, mostly from liquid drops on ceramics or glass and then raised by 28% (the median by which the solid metals' calculated surface energies exceed their liquids' measured surface tensions), and were 0.76 J/m² too high on average, most of all on nitrides, SiC and diamond, and their differences were worse than predicting none (1.04 against 0.54 J/m²). The dipole is unchecked. Where two metals' barriers were calculated to differ by 0.65 eV or more, the measured difference was typically a third of that, so a ranking of metals is the calculation's, and may not hold in real contacts. The 25 electron barriers that were calculated at 0.6 eV or less, with 1.5 eV or more for holes, were 0.5 eV too low on average. About a fifth of the library was added after this comparison: most of its magnets, ordered alloys and semimetals, every crystal of over 24 atoms, and those with Pr, Nd or a noble gas. Eleven electron barriers with those metals, seven of them Cr's, were then 0.77 eV off, or 0.43 without Cr on BN, which was 2.2 eV too low. Three more were stopped unfinished.", "properties": {"electron barrier": {"bar": "missed, with an error in a change of substrate of 0.63 eV, against a bar of 0.40 and 1.31 for predicting no change", "least_change_taken_as_resolved": "0.65 eV"}, "hole barrier": {"bar": "missed, with an error in a change of substrate of 0.80 eV, against a bar of 0.40 and 1.71 for predicting no change", "least_change_taken_as_resolved": "0.8 eV"}}, "failed": {"a barrier's change between two metals on one substrate": "an error of 0.44 eV, against a bar of 0.40 and 0.38 for predicting no change", "work of separation": "an error in a change of 1.04 J/m², against a bar of 0.45 and 0.54 for predicting no change"}}, "known_limit": "Against measurements of liquid metals on crystals with a gap, this method's works of separation did worse than predicting no change. They are those of ideal, clean faces, and can be many times the measured ones, above all on diamond, SiC and nitrides.", "warnings": ["Nothing tests how far the two crystals would react in time, or whether this interface could be grown. Other faces, endings or oxygen contents can give very different values."], "caution": "Some of these results are doubtful; see the notes after them.", "substrate": {"formula": "GeO2", "space_group": "P3_121", "lattice_lengths_A": [4.927, 4.927, 5.651], "face": "(10-11)", "cells_in_the_ending": 1, "outer_planes_before_relaxing": "O, GeO at 0.9 Å, GeO₂ at 1.3 Å, GeO at 1.8 Å", "on_the_relaxed_bare_face": "each element's outermost atom lies at a depth of 0.0 Å for O and 1.1 Å for Ge", "hse06_gap_eV": 5.43, "r2scan_rvv10_gap_without_spin_orbit_coupling_eV": 4.14, "spin_orbit_coupling_included": true, "bare_ionisation_energy_eV": 9.53, "bare_electron_affinity_eV": 4.1}, "film": {"formula": "Ti2AlN", "space_group": "P6_3/mmc", "lattice_lengths_A": [2.975, 2.975, 13.605], "face": "(0001)", "cells_in_the_ending": 1, "outer_planes_before_relaxing": "Ti, N at 1.2 Å, Ti at 2.3 Å", "on_the_relaxed_bare_face": "each element's outermost atom lies at a depth of 0.0 Å for Ti, 1.2 Å for N and 4.7 Å for Al", "note": "The lattice lengths are the unstrained crystal's, and the bare levels the strained film's.", "bare_work_function_eV": 4.97}, "fit": "5 cells of Ti₂AlN(0001) on 1 of GeO₂(10-11), with [1-100] along [1-210], in 34.9 Å² and 94 atoms; the film is strained by −4.4% and −4.8% in the plane and +2.7% along its normal", "values": {"electron_barrier_eV": 0.23, "hole_barrier_eV": 5.21, "work_of_separation_J_per_m2": 3.37, "shortest_distance_across_A": 1.96, "interface_dipole_eV": 0.65}, "standard_errors": {"electron_barrier_eV": 0.2, "hole_barrier_eV": 0.2, "interface_dipole_eV": 0.2}, "definitions": {"electron_barrier_eV": "The substrate's conduction edge less the Fermi level.", "hole_barrier_eV": "The Fermi level less the substrate's valence edge.", "work_of_separation_J_per_m2": "The energy to part the interface into two relaxed slabs, with the film still strained.", "shortest_distance_across_A": "The shortest distance between an atom of the substrate and one of the film.", "interface_dipole_eV": "How far joining raises the film's levels against the substrate's, from where a common vacuum level puts them.", "standard_errors": "Rough allowances for tied endings, a field in a slab, charge in r²SCAN's bands or a semimetal's gap on the k-mesh. They aren't statistical, and leave out the method's own error."}, "search": ["the learned potential PET-MAD, with D3's dispersion, relaxed 32 placings of 2 pairs of endings, and has a work of separation of 3.92 J/m² for this one", "GeO₂ ends, before relaxing and in one cell of its face, in O, GeO at 0.9 Å, GeO₂ at 1.3 Å, GeO at 1.8 Å", "Ti₂AlN ends, before relaxing and in one cell of its face, in Ti, N at 1.2 Å, Ti at 2.3 Å"], "other_endings": [], "bonding": "shortest distance across 1.96 Å (Ti–O, the film's atom first); contacts within 1.17 times their covalent radii and 0.7 Å of both atoms' shortest: Ti–O 14.3 per nm² at 1.96–2.45 Å, Ti–Ge 8.6 per nm² at 2.54–2.87 Å", "structure": {"cell_A": [[4.927, 0.0, 0.0], [-2.464, 7.081, 0.0], [0.0, 0.0, 46.08]], "symbols": "O O Ge O Ge O Ge O O O O Ge O Ge O Ge O O O O Ge O Ge O Ge O O O O Ge O Ge O Ge O O O O Ge O Ge O Ge O O O O Ge O Ge O Ge O O Al Ti N Ti Al Ti N Ti Al Ti N Ti Al Ti N Ti Al Ti N Ti Al Ti N Ti Al Ti N Ti Al Ti N Ti Al Ti N Ti Al Ti N Ti", "substrate_atoms": 54, "positions_from_the_learned_potential_A": [[1.52, 1.93, 6.73], [-0.45, 4.03, 7.44], [1.49, 7.06, 8.83], [2.32, 5.78, 8.02], [0.6, 2.66, 7.88], [-0.18, 6.81, 8.57], [-1.0, 5.26, 8.48], [-0.54, 1.62, 8.88], [1.4, 3.35, 9.36], [-1.03, 4.8, 10.19], [1.8, 6.72, 10.78], [1.16, 2.75, 10.96], [2.0, 1.22, 11.26], [2.81, 5.28, 11.42], [-0.42, 2.46, 11.64], [3.62, 1.0, 11.85], [1.73, 4.05, 11.99], [-1.17, 5.78, 12.78], [3.76, 0.46, 13.49], [1.73, 2.19, 14.27], [-1.36, 5.3, 14.45], [-0.56, 3.77, 14.74], [2.73, 0.87, 14.83], [1.91, 5.05, 14.93], [1.1, 3.52, 15.22], [-0.74, 6.62, 15.39], [3.76, 1.27, 16.18], [1.3, 3.04, 16.89], [-0.74, 4.77, 17.68], [3.56, 0.79, 17.85], [1.91, 6.34, 18.14], [0.26, 3.44, 18.24], [1.91, 0.54, 18.34], [-1.36, 6.09, 18.63], [4.19, 2.12, 18.8], [1.3, 3.85, 19.59], [-1.17, 5.61, 20.3], [4.18, 0.25, 21.13], [1.07, 3.36, 21.24], [1.86, 1.83, 21.6], [2.7, 5.97, 21.62], [-0.59, 3.12, 21.73], [3.54, 1.6, 22.0], [1.68, 4.68, 22.2], [-1.26, 6.3, 23.06], [3.65, 1.2, 23.73], [1.4, 2.97, 24.33], [-1.62, 5.89, 24.7], [-0.8, 4.5, 25.42], [2.38, 1.62, 24.83], [1.69, 5.8, 25.37], [0.97, 4.06, 25.72], [1.46, 0.24, 25.54], [2.93, 1.93, 26.49], [0.2, 0.3, 39.35], [4.3, 1.72, 37.09], [3.48, 0.3, 35.88], [0.19, 0.3, 34.68], [4.29, 1.72, 32.43], [0.19, 0.29, 30.15], [3.47, 0.31, 28.94], [-0.6, 1.73, 27.84], [0.2, 3.13, 39.35], [-0.63, 4.55, 37.09], [3.48, 3.14, 35.88], [0.19, 3.14, 34.68], [-0.63, 4.56, 32.43], [0.2, 3.14, 30.2], [3.5, 3.13, 29.01], [-0.66, 4.56, 27.73], [2.66, 1.72, 39.35], [1.84, 3.14, 37.09], [1.01, 1.72, 35.88], [2.65, 1.72, 34.68], [1.83, 3.14, 32.43], [2.66, 1.71, 30.19], [1.04, 1.71, 29.02], [1.83, 3.13, 27.85], [0.2, 5.96, 39.35], [1.84, 0.3, 37.09], [-1.45, 5.97, 35.88], [0.19, 5.97, 34.68], [1.83, 0.31, 32.43], [0.18, 5.98, 30.14], [-1.47, 5.97, 28.93], [1.82, 0.32, 27.67], [2.66, 4.55, 39.35], [1.84, 5.97, 37.09], [1.01, 4.55, 35.88], [2.65, 4.55, 34.68], [1.83, 5.97, 32.43], [2.66, 4.56, 30.17], [0.99, 4.57, 28.99], [1.81, 5.94, 27.68]], "relaxed_positions_A": [[1.52, 1.93, 6.73], [-0.45, 4.03, 7.44], [1.49, 7.06, 8.83], [2.32, 5.78, 8.02], [0.6, 2.66, 7.88], [-0.18, 6.81, 8.57], [-1.0, 5.26, 8.48], [-0.54, 1.62, 8.88], [1.4, 3.35, 9.36], [-1.03, 4.8, 10.19], [1.8, 6.72, 10.78], [1.16, 2.75, 10.96], [2.0, 1.22, 11.26], [2.81, 5.28, 11.42], [-0.42, 2.46, 11.64], [3.62, 1.0, 11.85], [1.73, 4.05, 11.99], [-1.17, 5.78, 12.78], [3.76, 0.46, 13.49], [1.73, 2.19, 14.27], [-1.36, 5.3, 14.45], [-0.56, 3.77, 14.74], [2.73, 0.87, 14.83], [1.91, 5.05, 14.93], [1.1, 3.52, 15.22], [-0.74, 6.62, 15.39], [3.76, 1.27, 16.18], [1.3, 3.04, 16.89], [-0.74, 4.77, 17.68], [3.56, 0.79, 17.85], [1.91, 6.34, 18.14], [0.26, 3.44, 18.24], [1.91, 0.54, 18.34], [-1.36, 6.09, 18.63], [4.19, 2.12, 18.8], [1.3, 3.85, 19.59], [-1.17, 5.61, 20.3], [4.21, 0.27, 21.15], [1.09, 3.36, 21.26], [1.89, 1.83, 21.56], [2.73, 6.0, 21.65], [-0.58, 3.12, 21.73], [3.55, 1.61, 22.05], [1.71, 4.69, 22.18], [-1.17, 6.31, 23.03], [3.64, 1.22, 23.76], [1.45, 2.97, 24.38], [-1.57, 5.84, 24.68], [-0.76, 4.45, 25.37], [2.37, 1.61, 24.89], [1.67, 5.74, 25.06], [1.03, 4.15, 25.75], [1.47, 0.2, 25.54], [2.91, 1.86, 26.57], [0.22, 0.27, 39.46], [4.32, 1.69, 37.2], [3.49, 0.28, 35.99], [0.2, 0.28, 34.79], [4.31, 1.7, 32.54], [0.21, 0.27, 30.24], [3.48, 0.28, 29.02], [-0.6, 1.7, 27.91], [0.22, 3.11, 39.46], [-0.61, 4.53, 37.2], [3.49, 3.11, 35.99], [0.2, 3.11, 34.79], [-0.62, 4.53, 32.54], [0.2, 3.12, 30.29], [3.52, 3.12, 29.06], [-0.61, 4.56, 27.82], [2.68, 1.69, 39.46], [1.85, 3.11, 37.2], [1.03, 1.69, 35.99], [2.67, 1.69, 34.79], [1.84, 3.11, 32.54], [2.67, 1.69, 30.26], [1.05, 1.68, 29.08], [1.84, 3.11, 27.93], [0.22, 5.94, 39.46], [1.85, 0.28, 37.2], [-1.44, 5.94, 35.99], [0.2, 5.94, 34.79], [1.84, 0.28, 32.54], [0.2, 5.96, 30.23], [-1.45, 5.95, 29.03], [1.83, 0.3, 27.7], [2.68, 4.52, 39.46], [1.85, 5.94, 37.2], [1.03, 4.53, 35.99], [2.67, 4.53, 34.79], [1.84, 5.95, 32.54], [2.67, 4.53, 30.26], [1.01, 4.55, 29.08], [1.85, 5.92, 27.85]], "largest_force_eV_per_A": 0.057}, "notes_on_the_results": {"warnings": ["Alone, the slab of GeO₂ has states deep in its gap, as a face that isn't fully reconstructed does. Its bare levels, the dipole and the work may therefore be far from a real surface's, and so may the line-up where the crystals hardly bond.", "The Fermi level has reached r²SCAN's own conduction band, whose carriers hold it back, so the barriers are less sure. The edges are read just behind the relaxed atoms.", "Alone, the slab of GeO₂ has rearranged, moving an atom of O by 2.0 Å. Its bare levels are that slab's, and the work is measured against it."]}, "run_times": ["structure search with the learned potential PET-MAD and D3 (94 atoms): 387 s on 16 vCPUs (AMD EPYC).", "r²SCAN+rVV10 potentials and edges of a bulk crystal in our DFT code (9 atoms): 4 s on 16 vCPUs (AMD EPYC).", "HSE06 band edges of a bulk crystal in our DFT code (9 atoms): 9 s on 16 vCPUs (AMD EPYC).", "r²SCAN+rVV10 relaxation of a slab in our DFT code, 3 runs (40 to 94 atoms): 48 to 547 s each on 16 vCPUs (Intel Xeon).", "r²SCAN+rVV10 single point of a slab in our DFT code, 3 runs (40 to 94 atoms): 30 to 313 s each on 16 vCPUs (Intel Xeon)."]}